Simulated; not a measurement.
{"reaction": "MoO2I2 + Al(N(CH3)2)3 → MoO2(N(CH3)2)I + Al(N(CH3)2)2I", "what": "Exchange of ligands in the gas: I on Mo changes places with N(CH3)2 on the Al of Al(N(CH3)2)3.", "about": "One reaction of two uncharged molecules in the gas. The first is a precursor for atomic layer or chemical vapour deposition, a fragment of one or the product of its earlier exchanges, and the other a co-reactant, etchant, by-product or radical that it may meet. Such reactions run where doses overlap, and are only analogues of those on a surface. The reaction was listed by rule, so the same pair may react faster in another way, and its molecules may never have been made. Each is taken as a monomer, though some, such as BH3 and many of Al's, dimerise. Formulas show which atoms are joined, and no multiple bonds.", "method": {"program": "PySCF 2.15.1, in Gaussian basis sets with density fitting. Elements beyond Kr have scalar-relativistic core potentials, and lighter ones no relativity.", "search": "The learned potential OrbMol-v2 searched each molecule's shapes, conformers and spins. It sought the path from random guesses with the bonds half made, and by drawing the free molecules together, and followed each saddle down on both sides. Isomers of one complex are taken to interconvert freely.", "structures": "The lowest few forms of each molecule and the lowest path's saddles were relaxed in ωB97X-D3(BJ), in def2-TZVP with def2-SVP on C and H. So were that path's intermediates, and the reactants' complex and the deepest one where the potential binds them by over 34 kJ/mol, in one whole spin. That functional also gave the harmonic vibrations (by finite differences), the dipoles, the Mayer bond orders and the Hirshfeld charges, whose free atoms are spherical, spin-restricted Hartree–Fock ones.", "energies": "Single points on those structures in def2-TZVPD, with no counterpoise correction. ωB97M-V is the main method, and each molecule has the spin that is lowest in it. Open shells are unrestricted, and so is a singlet saddle, pair's complex or molecule with a partly filled d shell, where ωB97X-D3(BJ) finds that lower. Those states were tested for stability only in that functional, from which the others start. The d⁰ molecules of Cr, Ru and Os were tested too, unless a doubt says otherwise, but are taken as open shells only where all four functionals prefer that by 8 kJ/mol or more, since exact exchange favours it. Other singlet molecules are restricted and untested. r²SCAN has no exact exchange, and usually puts barriers too low. Spin–orbit coupling is left out, but for the levels of free O, OH and halogen atoms, which are from separate first-order PBE0 runs in our DFT code.", "thermal_terms": "Ideal gases at 1 bar, of rigid rotors with unscaled harmonic vibrations, each in one conformer. The entropy of modes under about 100 cm⁻¹ is damped by Grimme's formula. All the methods share these terms.", "rates": "Transition-state theory from the free reactants over each saddle, with Eckart's tunnelling. That is in series with their meeting, as hard spheres 5 Å across, and with the products' parting, by detailed balance with such a meeting (or for a single product, with its falling apart at kT/h). They're forward rates, in the limit of high pressure, with any complex in a steady state. An error of 10 kJ/mol changes one eightfold at 300 °C. The shared entropies' error can be tenfold too, and isn't in the spread."}, "known_errors": ["Against measurements on small molecules, ωB97M-V missed three of our five marks. Its reaction enthalpies are off by 7 kJ/mol on average (8%) in 27 cases with no transition metal, which passed, and by 20 (24%) in 14 with one, which missed. Its 16 rates of abstraction are off threefold on average, which passed. Its 12 other rates are off twentyfold, and their changes between like cases by 106%, which missed. The worst are its only two of transition metals: Ti(NMe2)4 with NH3 is ten million times too slow, for no known reason, and Fe(CO)4 with H2, which changes spin, 20,000 times too fast. Its 20 activation energies are off by 7 kJ/mol (42%), which missed. In that order CCSD(T), which lacks that Ti case, is off by 6%, 16%, elevenfold, eightfold and 21%. Four more cases have no calculated rate. Nearly all the rates are of silanes and germanes, and none is of Mo, W, Ru, Rh or Ir, nor of an exchange between centres, a silylation, an addition to an oxo or a transfer of O.", "In 47 random cases with a rate, most of them small, a separate search from other random starts gave one over ten times higher in 1 (2%), by 300,000 times, and over ten times lower in 2.", "DFT refines only the potential's lowest saddle for a stage, unless that fails. "], "molecules": {"MoO2I2": {"spin": "singlet", "reacting_bonds": ["Mo–I 2.57 Å, order 1.12"], "charges_e": ["Mo +0.75"], "dipole_D": 1.74, "symmetry_number": 2}, "Al(N(CH3)2)3": {"spin": "singlet", "reacting_bonds": ["Al–N 1.78 Å, order 1.11"], "charges_e": ["Al +0.58"], "dipole_D": 0.0, "symmetry_number": 6}, "MoO2(N(CH3)2)I": {"spin": "singlet", "reacting_bonds": ["Mo–N 1.89 Å, order 1.06"], "charges_e": ["Mo +0.81"], "dipole_D": 4.99, "symmetry_number": 1}, "Al(N(CH3)2)2I": {"spin": "singlet", "reacting_bonds": ["Al–I 2.46 Å, order 1.13"], "charges_e": ["Al +0.52"], "dipole_D": 2.3, "symmetry_number": 2}}, "reaction_enthalpy_at_298_K_kJ_mol": {"ωB97M-V": -63.0, "PW6B95-D3(BJ)": -56.9, "PBE0-D3(BJ)": -64.3, "r²SCAN-D4": -59.9, "range": "7.4 kJ/mol, 12% of their mean size", "signs": "agree"}, "of_which_zero_point_kJ_mol": 1.5, "reaction_entropy_at_298_K_J_mol_K": 19.7, "ωB97M-V_reaction_free_energy_at_1_bar_kJ_mol": {"100 °C": -70.2, "200 °C": -72.0, "300 °C": -73.7, "400 °C": -75.5}, "paths": [{"whole_spin": "singlet", "tries": 276, "path": "The lowest found. A lower one may exist.", "stages": [{"saddle_between": "the reactants' complex and an intermediate with both the old and the new bonds, by descents in DFT", "imaginary_mode_cm-1": "57i", "enthalpy_over_the_free_reactants_at_298_K_kJ_mol": {"ωB97M-V": -49.6, "PW6B95-D3(BJ)": -50.4, "PBE0-D3(BJ)": -47.5, "r²SCAN-D4": -37.3, "range": "13.1 kJ/mol, 28% of their mean size", "signs": "agree"}, "of_which_zero_point_kJ_mol": 9.5, "entropy_at_298_K_J_mol_K": -214.5, "parting": ["Mo–I 2.67 Å, order 1.06", "Al–N 1.89 Å, order 0.71"], "forming": ["Mo–N 2.28 Å, order 0.49", "Al–I 3.55 Å, order 0.04"], "charge_on_the_first_reactants_atoms_e": -0.14, "structure_Å": "Mo 0.00 0.00 0.00; I -1.39 0.87 -2.10; I -2.26 0.02 1.35; O 0.38 -1.63 -0.04; O 0.96 0.86 1.06; Al 1.40 -1.26 -2.62; C -0.17 -1.95 -4.78; H -1.21 -1.56 -4.82; H 0.11 -2.25 -5.81; H -0.18 -2.87 -4.17; N 0.75 -0.97 -4.24; C 0.78 0.23 -5.04; H 1.04 0.00 -6.09; H 1.54 0.94 -4.67; H -0.19 0.76 -5.05; C 2.45 -3.61 -1.18; H 3.54 -3.80 -1.08; H 2.10 -3.10 -0.27; H 1.95 -4.60 -1.21; N 2.16 -2.84 -2.37; C 2.55 -3.59 -3.56; H 2.39 -3.00 -4.48; H 1.98 -4.53 -3.66; H 3.62 -3.87 -3.53; C 1.97 1.52 -2.01; H 2.90 1.54 -2.60; H 1.13 1.81 -2.64; H 2.07 2.25 -1.19; N 1.76 0.17 -1.44; C 2.97 -0.17 -0.65; H 3.85 -0.24 -1.31; H 3.16 0.61 0.11; H 2.84 -1.13 -0.14"}, {"imaginary_mode_cm-1": "53i", "enthalpy_over_the_free_reactants_at_298_K_kJ_mol": {"ωB97M-V": -108.5, "PW6B95-D3(BJ)": -110.0, "PBE0-D3(BJ)": -108.4, "r²SCAN-D4": -91.7, "range": "18.3 kJ/mol, 17% of their mean size", "signs": "agree"}, "of_which_zero_point_kJ_mol": 7.7, "entropy_at_298_K_J_mol_K": -211.2, "parting": ["Mo–I 2.92 Å, order 0.70", "Al–N 1.94 Å, order 0.57"], "forming": ["Mo–N 2.14 Å, order 0.59", "Al–I 2.61 Å, order 0.62"], "charge_on_the_first_reactants_atoms_e": -0.02, "structure_Å": "Mo 0.00 0.00 0.00; I -1.08 2.69 -0.35; I -1.93 -0.61 -1.69; O 1.00 -1.28 -0.39; O -0.56 -0.28 1.53; Al 1.43 2.62 -1.07; C 3.35 4.62 -1.60; H 3.10 5.56 -2.14; H 4.26 4.82 -1.01; H 3.59 3.86 -2.35; N 2.25 4.17 -0.76; C 1.88 5.15 0.24; H 2.71 5.35 0.95; H 1.02 4.80 0.83; H 1.60 6.12 -0.22; C 3.02 0.61 0.09; H 3.17 -0.19 0.82; H 3.09 0.18 -0.92; H 3.82 1.37 0.21; N 1.70 1.26 0.28; C 1.70 1.87 1.64; H 0.74 2.37 1.84; H 2.51 2.61 1.72; H 1.85 1.08 2.40; C 1.11 2.82 -3.76; H 0.15 2.54 -4.22; H 1.01 3.85 -3.36; H 1.87 2.86 -4.56; N 1.50 1.90 -2.70; C 1.65 0.55 -3.22; H 0.72 0.21 -3.72; H 2.46 0.49 -3.97; H 1.87 -0.18 -2.43"}], "lowest_complexes_found": [{"what": "the products' complex", "enthalpy_over_the_free_reactants_at_298_K_kJ_mol": {"ωB97M-V": -219.6, "PW6B95-D3(BJ)": -218.7, "PBE0-D3(BJ)": -222.6, "r²SCAN-D4": -215.7, "range": "6.9 kJ/mol, 3% of their mean size", "signs": "agree"}, "entropy_at_298_K_J_mol_K": -203.0, "parting": ["Mo–I 4.23 Å, order 0.00", "Al–N 4.43 Å, order 0.00"], "forming": ["Mo–N 1.90 Å, order 1.16", "Al–I 2.49 Å, order 1.10"], "other_bonds_between_the_two": ["Mo–N 2.22 Å, order 0.57", "O–Al 1.80 Å, order 0.78"], "charge_on_the_first_reactants_atoms_e": -0.19}, {"what": "an intermediate with both the old and the new bonds", "enthalpy_over_the_free_reactants_at_298_K_kJ_mol": {"ωB97M-V": -117.8, "PW6B95-D3(BJ)": -115.4, "PBE0-D3(BJ)": -117.2, "r²SCAN-D4": -101.9, "range": "15.9 kJ/mol, 14% of their mean size", "signs": "agree"}, "entropy_at_298_K_J_mol_K": -195.0, "parting": ["Mo–I 2.83 Å, order 0.75", "Al–N 1.96 Å, order 0.58"], "forming": ["Mo–N 2.15 Å, order 0.62", "Al–I 2.62 Å, order 0.62"], "charge_on_the_first_reactants_atoms_e": -0.02}, {"what": "the reactants' complex", "enthalpy_over_the_free_reactants_at_298_K_kJ_mol": {"ωB97M-V": -119.5, "PW6B95-D3(BJ)": -126.8, "PBE0-D3(BJ)": -125.0, "r²SCAN-D4": -120.8, "range": "7.3 kJ/mol, 6% of their mean size", "signs": "agree"}, "entropy_at_298_K_J_mol_K": -199.7, "parting": ["Mo–I 2.67 Å, order 1.10", "Al–N 1.98 Å, order 0.52"], "forming": ["Mo–N 2.17 Å, order 0.65", "Al–I 4.90 Å, order 0.00"], "other_bonds_between_the_two": ["O–Al 1.85 Å, order 0.66"], "charge_on_the_first_reactants_atoms_e": -0.06}]}], "rates": {"°C": [100, 200, 300, 400], "log10_rate_constant_cm3_per_molecule_and_s": {"ωB97M-V": [-10.8, -12.1, -12.9, -13.4], "PW6B95-D3(BJ)": [-10.7, -12.0, -12.8, -13.4], "PBE0-D3(BJ)": [-11.0, -12.3, -13.1, -13.6], "r²SCAN-D4": [-12.4, -13.4, -14.0, -14.4], "range": [1.7, 1.4, 1.2, 1.0]}, "ωB97M-V_log10_chance_per_collision": [-1.1, -2.4, -3.3, -3.9], "ωB97M-V_limited_at_300_°C_by": "a saddle", "ωB97M-V_tunnelling_factor_at_the_highest_saddle": [1.0, 1.0, 1.0, 1.0]}, "doubts": ["Some of these results are doubtful; see the notes after them."], "notes_on_the_results": {"doubts": ["Its highest saddle lies below the free reactants in electronic energy, where transition-state theory overstates the rate. No barrier was sought on the way into the complex before it.", "At 100 °C and 1 bar a complex's free energy in ωB97M-V is 73 kJ/mol under both the free reactants' and the products'. So once collisions have cooled it the pair can be held there, and the products may come far more slowly than this rate, which counts only free reactants."]}, "run_times": ["search over shapes, conformers and spins, with the learned potential OrbMol-v2, 3 runs (5 to 20 atoms): 18 to 65 s each on 4 vCPUs (AMD EPYC).", "ωB97X-D3(BJ) relaxations and vibrations, and single points in four functionals, in PySCF, 3 runs (5 to 20 atoms): 438 to 1,324 s each on 8 vCPUs (AMD EPYC).", "search over shapes, conformers and spins, with the learned potential OrbMol-v2 (28 atoms): 123 s on 16 vCPUs (AMD EPYC).", "ωB97X-D3(BJ) relaxations and vibrations, and single points in four functionals, in PySCF (28 atoms): 1,302 s on 16 vCPUs (AMD EPYC).", "search for a reaction's path, with the learned potential OrbMol-v2, 2 runs (33 atoms): 1,849 to 3,816 s each on 16 vCPUs (AMD EPYC, Intel Xeon).", "ωB97X-D3(BJ) saddle search and vibrations, and single points in four functionals, in PySCF, 2 runs (33 atoms): 6,352 to 18,491 s each on 32 vCPUs (AMD EPYC, Intel Xeon).", "ωB97X-D3(BJ) relaxation of a complex, its vibrations, and single points in four functionals, in PySCF, 3 runs (33 atoms): 6,032 to 9,033 s each on 32 vCPUs (AMD EPYC)."]}